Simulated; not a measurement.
{"material": "Fm-3m HfO₂(111) on P4/ncc Sr₃SiO₅(101)", "family": "junctions of semiconductors and insulators", "design": {"substrate": "Sr3SiO5", "film": "HfO2 Fm-3m", "fit": 1}, "method": "One abrupt interface between two stoichiometric slabs in vacuum, at 0 K, with the film strained to the substrate. Indices are on the axes of each space group's standard setting. Each crystal was relaxed beforehand in r²SCAN+rVV10 in VASP. The learned potential PET-MAD ranked its faces and endings, and with D3 chose the arrangement, and but for magnetic metals and some other magnets set the film's thinning and inner displacements and each slab's far face, which DFT holds as they are. r²SCAN+rVV10 in our DFT code (PAW, 480 eV, dipole correction) relaxed up to 6 Å on each side of the interface, and the same atoms of each slab alone, for up to three pairs of endings. The values are those of the pair with the highest work of separation less the cost of its two cuts, which is the potential's less what the bare slabs gain in DFT. Band edges are those of the unstrained bulk crystals in HSE06, plus any spin–orbit shift from r²SCAN in VASP, lined up by the atoms' potentials in each slab's middle, and followed to the interface along any field there.", "check_against_measurements": {"summary": "The valence offsets were compared with published measurements on 103 pairs, whatever face was measured, and the conduction offsets on 40, many of them derived from measured gaps. They were 0.91 and 0.93 eV off (root mean square). Half of the valence offsets were within 0.38 eV, but 19 missed by over 1 eV, and the worst by 3.9 eV. Sorted afterwards, those with a face that is said to be made neutral by a partly filled plane, or with a warning of a field, did no better than predicting no change, and those with a gap of over 6 eV were about 1.2 eV off. The work and the dipole are unchecked. About a fifth of the library was added after this comparison: most of its magnets, ordered alloys and semimetals, every crystal of over 24 atoms, and those with Pr, Nd or a noble gas.", "properties": {"valence offset": {"bar": "missed, with a mean error in a change of 0.92 eV, against a bar of 0.35 and 1.76 for predicting no change", "least_change_taken_as_resolved": "0.95 eV"}, "conduction offset": {"bar": "missed, with a mean error in a change of 0.70 eV, against a bar of 0.35 and 1.42 for predicting no change", "least_change_taken_as_resolved": "0.95 eV"}}}, "known_limit": "Our DFT code often warns that a k-mesh, which is shifted off Γ, lacks the crystal's symmetry. For 107 bulk crystals with that warning, the HSE06 gaps were within 0.1 eV of VASP's. Its effect on the slabs is untested.", "warnings": ["Only those faces of Sr₃SiO₅ that have small cells were tried, so it may have one of lower energy.", "Nothing tests how far the two crystals would react in time, or whether this interface could be grown. Other faces, endings or oxygen contents can give very different values."], "caution": "Some of these results are doubtful; see the notes after them.", "substrate": {"formula": "Sr3SiO5", "space_group": "P4/ncc", "lattice_lengths_A": [6.902, 6.902, 10.787], "face": "(101)", "cells_in_the_ending": 1, "outer_planes_before_relaxing": "O₃, Sr₂O at 1.1 Å, Sr₂Si₂O₂ at 1.4 Å, Sr₂O at 1.8 Å (the cut goes through a plane of O₄, and leaves it partly filled, with O₃)", "on_the_relaxed_bare_face": "each element's outermost atom lies at a depth of 0.0 Å for O, 0.5 Å for Sr and 1.0 Å for Si", "hse06_gap_eV": 5.61, "r2scan_rvv10_gap_without_spin_orbit_coupling_eV": 4.64, "spin_orbit_coupling_included": true, "bare_ionisation_energy_eV": 5.8, "bare_electron_affinity_eV": 0.19}, "film": {"formula": "HfO2", "space_group": "Fm-3m", "lattice_lengths_A": [5.038, 5.038, 5.038], "face": "(111)", "cells_in_the_ending": 1, "outer_planes_before_relaxing": "O, Hf at 0.7 Å, O at 1.5 Å, O at 2.9 Å", "on_the_relaxed_bare_face": "each element's outermost atom lies at a depth of 0.0 Å for O and 1.0 Å for Hf", "note": "The lattice lengths are the unstrained crystal's, and the bare levels the strained film's.", "hse06_gap_eV": 5.43, "r2scan_rvv10_gap_without_spin_orbit_coupling_eV": 4.29, "spin_orbit_coupling_included": true, "bare_ionisation_energy_eV": 7.95, "bare_electron_affinity_eV": 2.52}, "fit": "8 cells of HfO₂(111) on 1 of Sr₃SiO₅(101), with [10-1] along [010], in 88.4 Å² and 294 atoms; the film is strained by +3.8% and −3.1% in the plane and −0.1% along its normal", "values": {"valence_offset_eV": -0.75, "conduction_offset_eV": -0.93, "work_of_separation_J_per_m2": 1.77, "shortest_distance_across_A": 1.97, "interface_dipole_eV": 1.39, "alignment": "staggered (type II), with the lower conduction edge in HfO₂ and the higher valence edge in Sr₃SiO₅"}, "standard_errors": {}, "definitions": {"valence_offset_eV": "The film's valence edge less the substrate's.", "conduction_offset_eV": "The film's conduction edge less the substrate's.", "work_of_separation_J_per_m2": "The energy to part the interface into two relaxed slabs, with the film still strained.", "shortest_distance_across_A": "The shortest distance between an atom of the substrate and one of the film.", "interface_dipole_eV": "How far joining raises the film's levels against the substrate's, from where a common vacuum level puts them."}, "search": ["the learned potential PET-MAD, with D3's dispersion, relaxed 32 placings of 2 pairs of endings, and has a work of separation of 1.84 J/m² for this one", "Sr₃SiO₅ ends, before relaxing and in one cell of its face, in O₃, Sr₂O at 1.1 Å, Sr₂Si₂O₂ at 1.4 Å, Sr₂O at 1.8 Å (the cut goes through a plane of O₄, and leaves it partly filled, with O₃)", "HfO₂ ends, before relaxing and in one cell of its face, in O, Hf at 0.7 Å, O at 1.5 Å, O at 2.9 Å"], "other_endings": ["in the same DFT with Sr₃SiO₅ ending in O₂, O at 0.5 Å, Sr₂O at 1.2 Å, Sr₂Si₂O₂ at 1.6 Å (the cut goes through a plane of O₄, and leaves it partly filled, with O₂), which ranks 0.11 J/m² behind: valence offset −0.77 eV, conduction offset −0.95 eV, dipole +1.33 eV and work of separation 1.73 J/m², with a bare ionisation energy of 5.85 eV for Sr₃SiO₅ and Hf–O nearest across (its joined cell's furthest atom, of O, moved 1.13 Å)"], "bonding": "shortest distance across 1.97 Å (Hf–O, the film's atom first); contacts within 1.17 times their covalent radii and 0.7 Å of both atoms' shortest: Hf–O 4.5 per nm² at 1.97–2.30 Å, O–Sr 11.3 per nm² at 2.39–3.03 Å", "structure": {"cell_A": [[6.902, 0.0, 0.0], [0.0, 12.807, 0.0], [0.0, 0.0, 53.76]], "symbols": "O O O Sr Sr O O Sr Si Si Sr O O Sr Sr O O O O O O Sr Sr O O Sr Si Si Sr O O Sr Sr O O O O O O Sr Sr O O Sr Si Si Sr O O Sr Sr O O O O O O Sr Sr O O Sr Si Si Sr O O Sr Sr O O O O O O Sr Sr O O Sr Si Si Sr O O Sr Sr O O O O O O Sr Sr O O Sr Si Si Sr O O Sr Sr O O O O O O Sr Sr O O Sr Si Si Sr O O Sr Sr O O O O Hf O O Hf O O Hf O O Hf O O Hf O O Hf O O Hf O O Hf O O Hf O O Hf O O Hf O O Hf O O Hf O O Hf O O Hf O O Hf O O Hf O O Hf O O Hf O O Hf O O Hf O O Hf O O Hf O O Hf O O Hf O O Hf O O Hf O O Hf O O Hf O O Hf O O Hf O O Hf O O Hf O O Hf O O Hf O O Hf O O Hf O O Hf O O Hf O O Hf O O Hf O O Hf O O Hf O O Hf O O Hf O O Hf O O Hf O O Hf O O Hf O O Hf O O Hf O O Hf O O Hf O O Hf O O Hf O O Hf O", "substrate_atoms": 126, "positions_from_the_learned_potential_A": [[4.91, 7.38, 6.95], [0.04, 10.2, 6.87], [1.44, 1.94, 7.06], [1.24, 4.51, 7.6], [4.88, 10.96, 7.35], [6.03, 0.42, 7.65], [2.39, 6.67, 7.62], [3.73, 1.69, 8.07], [0.07, 1.72, 7.93], [3.61, 7.8, 7.83], [0.26, 8.15, 7.72], [6.03, 3.08, 7.86], [3.04, 9.32, 7.84], [1.33, 11.63, 8.03], [4.84, 5.22, 8.34], [4.12, 7.47, 9.37], [3.43, 12.4, 9.04], [0.6, 1.48, 9.48], [2.82, 3.83, 9.28], [0.01, 5.54, 9.39], [5.65, 10.28, 9.67], [2.15, 6.47, 10.4], [5.64, 12.79, 10.39], [0.73, 8.53, 10.34], [4.46, 2.22, 10.61], [3.37, 9.83, 10.55], [3.46, 3.5, 10.77], [6.84, 9.91, 10.72], [6.85, 3.43, 10.87], [0.98, 11.16, 10.68], [4.25, 4.86, 11.17], [2.14, 0.49, 11.13], [5.6, 7.0, 11.17], [2.38, 3.06, 11.92], [3.45, 7.87, 12.07], [6.18, 9.65, 12.21], [4.18, 12.03, 12.23], [0.0, 1.0, 12.37], [1.08, 5.81, 12.53], [1.28, 8.33, 13.3], [4.73, 1.92, 13.3], [6.18, 3.95, 13.31], [2.38, 10.54, 13.6], [3.45, 5.43, 13.64], [0.0, 5.37, 13.68], [3.45, 11.77, 13.68], [0.0, 11.71, 13.72], [5.83, 6.59, 13.75], [2.73, 0.38, 14.05], [1.28, 2.4, 14.05], [4.73, 8.81, 14.05], [4.53, 11.32, 14.82], [3.45, 3.33, 14.98], [0.72, 5.11, 15.12], [2.73, 7.48, 15.14], [0.0, 9.26, 15.28], [5.83, 1.27, 15.44], [2.17, 10.19, 16.21], [5.62, 3.78, 16.21], [0.72, 12.21, 16.21], [4.53, 6.0, 16.51], [3.45, 0.89, 16.54], [3.45, 7.23, 16.58], [0.0, 0.82, 16.58], [0.0, 7.16, 16.62], [1.08, 2.05, 16.66], [4.18, 8.64, 16.95], [2.17, 4.26, 16.96], [5.62, 10.67, 16.96], [2.38, 6.78, 17.73], [3.45, 11.6, 17.89], [6.18, 0.56, 18.03], [4.18, 2.94, 18.05], [0.0, 4.72, 18.19], [1.08, 9.53, 18.34], [1.28, 12.05, 19.11], [4.73, 5.64, 19.11], [6.18, 7.67, 19.12], [2.38, 1.45, 19.42], [3.45, 9.15, 19.45], [0.0, 9.09, 19.49], [3.45, 2.68, 19.49], [0.0, 2.62, 19.53], [5.83, 10.31, 19.56], [2.73, 4.1, 19.86], [1.28, 6.12, 19.87], [4.73, 12.53, 19.87], [4.53, 2.24, 20.64], [3.45, 7.05, 20.79], [0.72, 8.83, 20.93], [2.73, 11.2, 20.95], [6.9, 0.21, 20.97], [5.77, 5.04, 21.47], [2.17, 1.17, 21.97], [5.6, 7.57, 22.04], [0.69, 3.16, 21.94], [4.57, 9.75, 22.33], [3.45, 4.67, 22.5], [3.49, 10.95, 22.38], [0.05, 4.55, 22.49], [0.05, 10.97, 22.47], [1.14, 5.76, 22.53], [4.24, 12.37, 22.69], [2.14, 8.02, 22.8], [5.68, 1.57, 22.71], [2.41, 10.56, 23.55], [3.37, 2.41, 23.77], [6.42, 4.24, 24.03], [4.1, 6.93, 23.85], [6.86, 8.46, 23.99], [0.82, 0.42, 23.78], [1.53, 3.06, 25.24], [4.95, 9.4, 25.1], [6.56, 11.31, 25.15], [3.17, 4.93, 25.19], [3.33, 0.01, 25.02], [0.02, 0.08, 25.16], [3.46, 6.51, 25.3], [6.83, 6.41, 25.38], [5.59, 0.97, 25.18], [2.11, 7.37, 25.54], [1.41, 9.73, 25.71], [4.82, 3.18, 25.67], [4.63, 7.1, 26.33], [3.45, 10.87, 26.37], [1.14, 0.65, 26.25], [3.06, 0.33, 46.89], [3.06, 10.77, 46.06], [4.78, 11.99, 45.33], [3.06, 10.81, 43.92], [4.79, 11.9, 43.18], [3.06, 0.15, 42.45], [4.78, 11.79, 41.0], [3.06, 0.07, 40.27], [3.06, 10.76, 39.54], [3.06, 0.05, 38.09], [3.06, 10.74, 37.36], [4.78, 11.83, 36.63], [3.06, 10.73, 35.18], [4.78, 11.81, 34.45], [3.06, 0.09, 33.73], [4.75, 11.67, 32.34], [3.05, 12.78, 31.5], [3.06, 10.79, 30.67], [2.93, 0.21, 29.23], [3.23, 10.77, 28.33], [5.01, 11.82, 28.2], [1.33, 3.53, 46.89], [1.33, 1.16, 46.06], [3.06, 2.39, 45.33], [1.33, 1.21, 43.92], [3.06, 2.29, 43.18], [1.33, 3.35, 42.45], [3.06, 2.19, 41.0], [1.33, 3.27, 40.27], [1.33, 1.16, 39.54], [1.33, 3.26, 38.09], [1.33, 1.14, 37.36], [3.06, 2.22, 36.63], [1.33, 1.12, 35.18], [3.06, 2.21, 34.45], [1.33, 3.29, 33.73], [3.16, 2.35, 32.19], [1.36, 3.19, 31.51], [1.38, 1.07, 31.34], [1.41, 2.85, 29.4], [1.34, 1.05, 28.25], [3.2, 2.17, 27.43], [6.51, 0.33, 46.89], [6.51, 10.77, 46.06], [1.33, 11.99, 45.33], [6.51, 10.81, 43.92], [1.33, 11.9, 43.18], [6.51, 0.15, 42.45], [1.33, 11.79, 41.0], [6.51, 0.07, 40.27], [6.51, 10.76, 39.54], [6.51, 0.05, 38.09], [6.51, 10.74, 37.36], [1.33, 11.83, 36.63], [6.51, 10.73, 35.18], [1.33, 11.81, 34.45], [6.51, 0.09, 33.73], [1.34, 11.64, 32.31], [6.55, 0.08, 31.55], [6.46, 10.88, 30.76], [6.76, 0.36, 29.42], [6.56, 10.57, 28.68], [1.31, 11.43, 27.95], [4.78, 3.53, 46.89], [4.78, 1.16, 46.06], [6.51, 2.39, 45.33], [4.78, 1.21, 43.92], [6.51, 2.29, 43.18], [4.78, 3.35, 42.45], [6.51, 2.19, 41.0], [4.78, 3.27, 40.27], [4.78, 1.16, 39.54], [4.78, 3.26, 38.09], [4.78, 1.14, 37.36], [6.51, 2.22, 36.63], [4.78, 1.12, 35.18], [6.51, 2.21, 34.45], [4.78, 3.29, 33.73], [6.42, 2.31, 32.16], [4.78, 3.37, 31.56], [4.78, 0.83, 30.81], [4.69, 3.0, 29.54], [4.86, 1.09, 28.75], [6.34, 2.22, 27.67], [3.06, 6.74, 46.89], [3.06, 4.36, 46.06], [4.78, 5.59, 45.33], [3.06, 4.41, 43.92], [4.79, 5.49, 43.18], [3.06, 6.55, 42.45], [4.78, 5.39, 41.0], [3.06, 6.47, 40.27], [3.06, 4.36, 39.54], [3.06, 6.46, 38.09], [3.06, 4.34, 37.36], [4.78, 5.43, 36.63], [3.06, 4.32, 35.18], [4.78, 5.41, 34.45], [3.06, 6.49, 33.73], [4.79, 5.3, 32.32], [3.04, 6.37, 31.57], [2.98, 4.51, 30.6], [2.96, 6.3, 28.56], [3.02, 4.13, 28.5], [4.81, 4.62, 27.6], [1.33, 9.94, 46.89], [1.33, 7.57, 46.06], [3.06, 8.79, 45.33], [1.33, 7.61, 43.92], [3.06, 8.7, 43.18], [1.33, 9.75, 42.45], [3.06, 8.59, 41.0], [1.33, 9.68, 40.27], [1.33, 7.56, 39.54], [1.33, 9.66, 38.09], [1.33, 7.54, 37.36], [3.06, 8.63, 36.63], [1.33, 7.53, 35.18], [3.06, 8.61, 34.45], [1.33, 9.69, 33.73], [3.06, 8.54, 32.08], [1.34, 9.75, 31.58], [1.33, 7.01, 30.56], [1.08, 9.3, 29.63], [1.33, 7.6, 28.57], [2.94, 8.75, 27.89], [6.51, 6.74, 46.89], [6.51, 4.36, 46.06], [1.33, 5.59, 45.33], [6.51, 4.41, 43.92], [1.33, 5.49, 43.18], [6.51, 6.55, 42.45], [1.33, 5.39, 41.0], [6.51, 6.47, 40.27], [6.51, 4.36, 39.54], [6.51, 6.46, 38.09], [6.51, 4.34, 37.36], [1.33, 5.43, 36.63], [6.51, 4.32, 35.18], [1.33, 5.41, 34.45], [6.51, 6.49, 33.73], [1.32, 5.3, 32.35], [6.51, 6.4, 31.58], [6.57, 4.51, 30.59], [6.55, 6.43, 28.4], [6.51, 4.12, 28.54], [1.24, 4.44, 27.37], [4.78, 9.94, 46.89], [4.78, 7.57, 46.06], [6.51, 8.79, 45.33], [4.78, 7.61, 43.92], [6.51, 8.7, 43.18], [4.78, 9.75, 42.45], [6.51, 8.59, 41.0], [4.78, 9.68, 40.27], [4.78, 7.56, 39.54], [4.78, 9.66, 38.09], [4.78, 7.54, 37.36], [6.51, 8.63, 36.63], [4.78, 7.53, 35.18], [6.51, 8.61, 34.45], [4.78, 9.69, 33.73], [6.49, 8.54, 32.09], [4.76, 9.79, 31.51], [4.78, 6.97, 30.48], [4.88, 9.36, 29.39], [4.68, 7.48, 28.4], [6.64, 8.9, 27.43]], "relaxed_positions_A": [[4.91, 7.38, 6.95], [0.04, 10.2, 6.87], [1.44, 1.94, 7.06], [1.24, 4.51, 7.6], [4.88, 10.96, 7.35], [6.03, 0.42, 7.65], [2.39, 6.67, 7.62], [3.73, 1.69, 8.07], [0.07, 1.72, 7.93], [3.61, 7.8, 7.83], [0.26, 8.15, 7.72], [6.03, 3.08, 7.86], [3.04, 9.32, 7.84], [1.33, 11.63, 8.03], [4.84, 5.22, 8.34], [4.12, 7.47, 9.37], [3.43, 12.4, 9.04], [0.6, 1.48, 9.48], [2.82, 3.83, 9.28], [0.01, 5.54, 9.39], [5.65, 10.28, 9.67], [2.15, 6.47, 10.4], [5.64, 12.79, 10.39], [0.73, 8.53, 10.34], [4.46, 2.22, 10.61], [3.37, 9.83, 10.55], [3.46, 3.5, 10.77], [6.84, 9.91, 10.72], [6.85, 3.43, 10.87], [0.98, 11.16, 10.68], [4.25, 4.86, 11.17], [2.14, 0.49, 11.13], [5.6, 7.0, 11.17], [2.38, 3.06, 11.92], [3.45, 7.87, 12.07], [6.18, 9.65, 12.21], [4.18, 12.03, 12.23], [0.0, 1.0, 12.37], [1.08, 5.81, 12.53], [1.28, 8.33, 13.3], [4.73, 1.92, 13.3], [6.18, 3.95, 13.31], [2.38, 10.54, 13.6], [3.45, 5.43, 13.64], [0.0, 5.37, 13.68], [3.45, 11.77, 13.68], [0.0, 11.71, 13.72], [5.83, 6.59, 13.75], [2.73, 0.38, 14.05], [1.28, 2.4, 14.05], [4.73, 8.81, 14.05], [4.53, 11.32, 14.82], [3.45, 3.33, 14.98], [0.72, 5.11, 15.12], [2.73, 7.48, 15.14], [0.0, 9.26, 15.28], [5.83, 1.27, 15.44], [2.17, 10.19, 16.21], [5.62, 3.78, 16.21], [0.72, 12.21, 16.21], [4.53, 6.0, 16.51], [3.45, 0.89, 16.54], [3.45, 7.23, 16.58], [0.0, 0.82, 16.58], [0.0, 7.16, 16.62], [1.08, 2.05, 16.66], [4.18, 8.64, 16.95], [2.17, 4.26, 16.96], [5.62, 10.67, 16.96], [2.38, 6.78, 17.73], [3.45, 11.6, 17.89], [6.18, 0.56, 18.03], [4.18, 2.94, 18.05], [0.0, 4.72, 18.19], [1.08, 9.53, 18.34], [1.28, 12.05, 19.11], [4.73, 5.64, 19.11], [6.18, 7.67, 19.12], [2.38, 1.45, 19.42], [3.45, 9.15, 19.45], [0.0, 9.09, 19.49], [3.45, 2.68, 19.49], [0.0, 2.62, 19.53], [5.83, 10.31, 19.56], [2.73, 4.1, 19.86], [1.28, 6.12, 19.87], [4.73, 12.53, 19.87], [4.53, 2.24, 20.64], [3.45, 7.05, 20.79], [0.72, 8.83, 20.93], [2.73, 11.2, 20.95], [6.91, 0.23, 20.98], [5.71, 5.04, 21.6], [2.2, 1.17, 21.95], [5.57, 7.55, 22.13], [0.71, 3.18, 21.96], [4.62, 9.77, 22.32], [3.4, 4.62, 22.49], [3.51, 10.95, 22.37], [0.06, 4.55, 22.54], [0.08, 11.01, 22.44], [1.15, 5.77, 22.51], [4.27, 12.37, 22.68], [2.12, 8.05, 22.69], [5.71, 1.57, 22.71], [2.44, 10.56, 23.54], [3.41, 2.4, 23.79], [6.51, 4.23, 24.1], [3.84, 7.27, 24.11], [6.97, 8.3, 24.1], [0.87, 0.43, 23.76], [1.6, 3.02, 25.28], [5.07, 9.36, 25.19], [6.68, 11.27, 25.14], [3.22, 4.98, 25.18], [3.42, -0.02, 25.0], [0.12, 0.04, 25.16], [3.43, 6.54, 25.53], [6.88, 6.32, 25.53], [5.67, 0.93, 25.21], [2.08, 7.18, 26.24], [1.51, 9.67, 25.7], [4.89, 3.14, 25.66], [4.72, 7.03, 26.44], [3.55, 10.85, 26.39], [1.26, 0.58, 26.24], [3.28, 0.27, 46.91], [3.27, 10.71, 46.07], [5.0, 11.93, 45.35], [3.28, 10.75, 43.94], [5.0, 11.84, 43.2], [3.28, 0.08, 42.47], [5.0, 11.73, 41.01], [3.27, 0.01, 40.28], [3.27, 10.7, 39.56], [3.27, -0.01, 38.1], [3.27, 10.68, 37.38], [5.0, 11.77, 36.65], [3.27, 10.67, 35.2], [5.0, 11.75, 34.47], [3.27, 0.03, 33.74], [4.96, 11.61, 32.36], [3.25, 12.7, 31.5], [3.26, 10.72, 30.67], [3.13, 0.16, 29.27], [3.4, 10.77, 28.35], [5.2, 11.77, 28.23], [1.55, 3.47, 46.91], [1.55, 1.1, 46.07], [3.28, 2.32, 45.35], [1.55, 1.15, 43.94], [3.28, 2.23, 43.2], [1.55, 3.29, 42.47], [3.27, 2.13, 41.01], [1.55, 3.21, 40.28], [1.55, 1.09, 39.56], [1.55, 3.19, 38.1], [1.55, 1.08, 37.38], [3.27, 2.16, 36.65], [1.55, 1.06, 35.2], [3.27, 2.14, 34.47], [1.55, 3.23, 33.74], [3.37, 2.29, 32.23], [1.58, 3.12, 31.52], [1.6, 1.01, 31.39], [1.62, 2.78, 29.44], [1.53, 0.99, 28.24], [3.35, 2.1, 27.45], [6.73, 0.27, 46.91], [6.72, 10.71, 46.07], [1.55, 11.93, 45.35], [6.73, 10.75, 43.94], [1.55, 11.84, 43.2], [6.73, 0.08, 42.47], [1.55, 11.73, 41.01], [6.73, 0.01, 40.28], [6.73, 10.7, 39.56], [6.73, -0.01, 38.1], [6.73, 10.68, 37.38], [1.55, 11.77, 36.65], [6.73, 10.67, 35.2], [1.55, 11.75, 34.47], [6.73, 0.03, 33.74], [1.56, 11.56, 32.33], [6.76, 0.02, 31.55], [6.7, 10.83, 30.79], [6.95, 0.35, 29.46], [6.75, 10.48, 28.7], [1.48, 11.42, 28.01], [5.0, 3.47, 46.91], [5.0, 1.1, 46.07], [6.73, 2.32, 45.35], [5.0, 1.15, 43.94], [6.73, 2.23, 43.2], [5.0, 3.29, 42.47], [6.73, 2.13, 41.01], [5.0, 3.21, 40.28], [5.0, 1.09, 39.56], [5.0, 3.19, 38.1], [5.0, 1.08, 37.38], [6.73, 2.16, 36.65], [5.0, 1.06, 35.2], [6.73, 2.14, 34.47], [5.0, 3.23, 33.74], [6.64, 2.25, 32.19], [4.99, 3.3, 31.58], [4.98, 0.78, 30.85], [4.9, 2.94, 29.55], [5.07, 1.02, 28.78], [6.55, 2.17, 27.67], [3.28, 6.67, 46.91], [3.27, 4.3, 46.07], [5.0, 5.53, 45.35], [3.28, 4.35, 43.94], [5.0, 5.43, 43.2], [3.28, 6.49, 42.47], [5.0, 5.33, 41.01], [3.27, 6.41, 40.28], [3.27, 4.3, 39.56], [3.27, 6.4, 38.1], [3.27, 4.28, 37.38], [5.0, 5.36, 36.65], [3.27, 4.26, 35.2], [5.0, 5.35, 34.47], [3.27, 6.43, 33.74], [5.0, 5.23, 32.35], [3.26, 6.31, 31.55], [3.2, 4.42, 30.64], [3.24, 6.22, 28.69], [3.23, 4.06, 28.54], [5.01, 4.53, 27.6], [1.55, 9.88, 46.91], [1.55, 7.5, 46.07], [3.28, 8.73, 45.35], [1.55, 7.55, 43.94], [3.28, 8.63, 43.2], [1.55, 9.69, 42.47], [3.27, 8.53, 41.01], [1.55, 9.61, 40.28], [1.55, 7.5, 39.56], [1.55, 9.6, 38.1], [1.55, 7.48, 37.38], [3.27, 8.56, 36.65], [1.55, 7.46, 35.2], [3.27, 8.55, 34.47], [1.55, 9.63, 33.74], [3.28, 8.48, 32.1], [1.55, 9.67, 31.54], [1.55, 6.93, 30.56], [1.25, 9.18, 29.58], [1.63, 7.47, 28.48], [3.23, 8.75, 28.02], [6.73, 6.67, 46.91], [6.72, 4.3, 46.07], [1.55, 5.53, 45.35], [6.73, 4.35, 43.94], [1.55, 5.43, 43.2], [6.73, 6.49, 42.47], [1.55, 5.33, 41.01], [6.73, 6.41, 40.28], [6.73, 4.3, 39.56], [6.73, 6.4, 38.1], [6.73, 4.28, 37.38], [1.55, 5.36, 36.65], [6.73, 4.26, 35.2], [1.55, 5.35, 34.47], [6.73, 6.43, 33.74], [1.54, 5.23, 32.38], [6.75, 6.33, 31.59], [6.78, 4.44, 30.61], [6.77, 6.39, 28.39], [6.71, 4.06, 28.57], [1.46, 4.39, 27.43], [5.0, 9.88, 46.91], [5.0, 7.5, 46.07], [6.73, 8.73, 45.35], [5.0, 7.55, 43.94], [6.73, 8.63, 43.2], [5.0, 9.69, 42.47], [6.73, 8.53, 41.01], [5.0, 9.61, 40.28], [5.0, 7.5, 39.56], [5.0, 9.6, 38.1], [5.0, 7.48, 37.38], [6.73, 8.56, 36.65], [5.0, 7.46, 35.2], [6.73, 8.55, 34.47], [5.0, 9.63, 33.74], [6.71, 8.48, 32.13], [4.99, 9.72, 31.53], [5.02, 6.92, 30.53], [5.14, 9.31, 29.5], [4.95, 7.48, 28.47], [6.66, 8.9, 27.39]], "largest_force_eV_per_A": 0.019}, "notes_on_the_results": {"warnings": ["Sr₃SiO₅'s bare levels, and so the dipole, are those of its partly filled plane, and may be far from a real surface's. So may the line-up, where the crystals hardly bond.", "Alone, the slab of Sr₃SiO₅ has rearranged, moving an atom of O by 1.3 Å, much as in the joined cell. Its bare levels are that slab's, and the work is measured against it."]}, "run_times": ["structure search with the learned potential PET-MAD and D3 (294 atoms): 975 s on 16 vCPUs (Intel Xeon).", "r²SCAN+rVV10 potentials and edges of a bulk crystal in our DFT code, 2 runs (3 to 36 atoms): 7 to 10 s each on 16 vCPUs (AMD EPYC, Intel Xeon).", "HSE06 band edges of a bulk crystal in our DFT code (36 atoms): 8 s on 60 vCPUs (AMD EPYC).", "HSE06 band edges of a bulk crystal in our DFT code (3 atoms): 8 s on 16 vCPUs (Intel Xeon).", "r²SCAN+rVV10 relaxation of a slab in our DFT code, 6 runs (126 to 294 atoms): 81 to 3,317 s each on 16 vCPUs (AMD EPYC, Intel Xeon).", "r²SCAN+rVV10 single point of a slab in our DFT code, 5 runs (126 to 294 atoms): 92 to 800 s each on 16 vCPUs (AMD EPYC, Intel Xeon)."]}